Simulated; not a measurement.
{"formula": "Ac3Cu2CmO8", "space_group": "P4mm", "property": "orbital make-up of the electronic states", "method": {"name": "r²SCAN+U (U = 3 eV on Cu), with Löwdin's projections of the states", "program": "our DFT code", "known_error": "In our tests on eleven compounds of Cr to Ni, VASP's U, which acts on other orbitals than our DFT code's, gave the d states 1 to 9 points more of the valence edge, in one made the lowest empty state another band's, and moved the d states' centre up by up to 0.4 eV and the anion's p down by up to 0.6 in the five where those were compared, while another choice of orbitals often changes a share by 10 to 60% of itself."}, "notes": ["Our DFT code projects the states on free atoms' orbitals, made orthogonal by Löwdin's method, and our own script averages over energy, so counts and shares are approximate.", "A shell's centre is the mean energy of the middle 80% of its filled states, over all its element's atoms, and its marks are the means around their 10% and 90% points. Its count includes its share of the bonds, so a formally empty shell has one too.", "What a shell has below the lowest energy that is counted, as in the 2s bands of N, O and F, is left out, so its count can be short.", "Energies are from the Fermi level, and states are counted down to −12 eV. A shell may have gaps between its marks, so its centre is a mean and needn't be a level. Weight in a distant band can pull a mark far out, and the centre too.", "The U lowers the filled states of the shell that it acts on and raises the empty ones, so these figures depend on its size.", "In reality the 5f states of Cm are much changed by spin–orbit coupling and by correlation, which are left out, so their figures are only a rough guide.", "Densities of states are of both spins, and are converged to about 5%, except beside narrow peaks and in dips. Those at the Fermi level are averaged over about 0.1 eV, so beside a steep edge they take in its tail.", "The rest of the states lies in shells that aren't named, such as most elements' outer s, or in no orbital, as between the atoms. Most metals' empty p shells aren't projected on, so their neighbours' counts and shares take in part of that weight.", "The d shells of Ac and Cm are wide enough to take in part of the neighbours' states, so their weight in the filled states and at the Fermi level can be too high.", "The f shell of Ac is empty in the free atom, so its count is mixed in from other states, and its weight in the filled states and at the Fermi level depends much on the projection.", "The remaining notes are on the crystal's structure and ground state.", "Nearly all the compounds of Cm from which the hull is built are copies of like elements' compounds, so a missing competing phase is likelier than usual.", "r²SCAN+U can choose the wrong magnetic order, or give one to a crystal that really has none."], "caution": "The crystal's structure or ground state is in some doubt; see the notes after the results.", "structure": {"cell": {"a": 4.049, "c": 12.921}, "sites": [["Cu", "1a", 0, 0, 0], ["Cu", "1b", 0.5, 0.5, 0.4809], ["Ac", "1a", 0, 0, 0.3327], ["Ac", "1a", 0, 0, 0.6322], ["Ac", "1b", 0.5, 0.5, 0.8443], ["Cm", "1b", 0.5, 0.5, 0.1332], ["O", "2c", 0.5, 0, 0.2244], ["O", "2c", 0.5, 0, 0.4799], ["O", "2c", 0.5, 0, 0.738], ["O", "2c", 0.5, 0, 0.996]], "relaxed_in": "r²SCAN+U (U = 3 eV on Cu)", "starting_structure": "a guess, made by putting other elements into another crystal's structure, with its cell estimated from like compounds, by learned potentials and a fit to DFT's volumes"}, "values": {"filled_shells": {"Cu 3d": {"electrons_per_atom": 9.3, "centre_eV": -4.38, "lower_mark_eV": -5.7, "upper_mark_eV": -2.4}, "Ac 6d": {"electrons_per_atom": 1.1, "centre_eV": -2.66, "lower_mark_eV": -4.6, "upper_mark_eV": -1.5}, "Ac 5f": {"electrons_per_atom": 0.4, "centre_eV": -2.04, "lower_mark_eV": -4.5, "upper_mark_eV": -0.9}, "Cm 6d": {"electrons_per_atom": 1.2, "centre_eV": -2.87, "lower_mark_eV": -4.6, "upper_mark_eV": -1.4}, "Cm 5f": {"electrons_per_atom": 7.1, "centre_eV": -1.12, "lower_mark_eV": -2.3, "upper_mark_eV": -0.3}, "O 2p": {"electrons_per_atom": 4.8, "centre_eV": -2.31, "lower_mark_eV": -4.7, "upper_mark_eV": -1.0}}, "states_at_the_fermi_level_per_eV_per_atom": 0.2, "mean_states_per_eV_per_atom_in_ranges_from_the_fermi_level": {"−1.5 to 0 eV": 0.8, "−0.3 to 0 eV": 0.24, "0 to 0.3 eV": 0.082, "0 to 1.5 eV": 0.089}, "shares_at_the_fermi_level_percent": {"Cm 5f": 47, "O 2p": 34, "Cu 3d": 11, "Cm 6d": 2, "Ac 6d": 1, "Ac 5f": 1, "the rest": 4}, "states_at_the_fermi_level_per_eV_per_atom_of_its_element": {"Cu 3d": 0.15, "Ac 6d": 0.007, "Ac 5f": 0.006, "Cm 6d": 0.047, "Cm 5f": 1.32, "O 2p": 0.12}}, "ground_state": {"method": "r²SCAN+U", "program": "our DFT code", "energy_above_hull_meV_per_atom": 36, "magnetic_order": "antiferromagnetic"}, "notes_on_the_results": {"notes": ["Within 1.5 eV of the Fermi level the density of states, per eV and atom and averaged over about 0.1 eV, is highest (1.52) at −1.45 eV. Within 1.5 eV of the Fermi level it is lowest (0.062) at the upper end of that range.", "The remaining notes are on the crystal's structure and ground state.", "The electrons with a U may settle in several states, and this is the lowest that a search found in this cell.", "The crystal comes out as a metal with its U, which suits insulators: a U favours moments, and an order of charges or orbitals that would open a gap can be missed.", "Spin–orbit coupling takes the ground state's density of states at the Fermi level from 0.20 to 0.32 per eV per atom."]}, "run_times": {"this_property": ["Our DFT code, r²SCAN+U single point with density of states (28 atoms, 108 k-points, 720-point k-mesh for the density of states, spin-polarised): 10 min on 16 vCPUs (Intel Xeon)."]}}